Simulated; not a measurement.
{"formula": "Na4TcN3", "space_group": "Cc", "property": "Bader charges", "method": {"name": "r²SCAN, with Bader's analysis of the density", "program": "our DFT code", "known_error": "In our tests on over 100 crystals, our DFT code's and VASP's mean charges of an element differed by 0.01 e in the median, and by about 0.3 e at most, in perchlorates, where our DFT code's match a calculation with all the electrons."}, "notes": ["A Bader charge is not an oxidation state: in a salt it's usually smaller, and in an alloy it also counts how the atoms share the space.", "Our own script averages the atoms' charges, and gives any maximum of the density on a bond between two like atoms of a non-metal or metalloid to those atoms.", "The remaining notes are on the crystal's structure and ground state.", "The gap in r²SCAN is typically 20 to 30% too narrow, by our tests."], "structure": {"cell": {"a": 10.833, "b": 5.971, "c": 8.816, "beta": 114.5}, "sites": [["Na", "4a", 0, 0.1394, 0], ["Na", "4a", 0.0797, 0.3053, 0.6815], ["Na", "4a", 0.1931, 0.1657, 0.4056], ["Na", "4a", 0.2778, 0.3238, 0.0725], ["Tc", "4a", 0.407, 0.1518, 0.7949], ["N", "4a", 0.055, 0.4918, 0.913], ["N", "4a", 0.2449, 0.019, 0.6888], ["N", "4a", 0.4402, 0.4202, 0.7333]], "relaxed_in": "r²SCAN", "starting_structure": "a guess, made by putting other elements into another crystal's structure, and relaxing or resizing it with learned potentials"}, "values": {"mean_charges_e": {"Na": 0.84, "Tc": 1.1, "N": -1.48}, "mean_basin_volumes_Å3": {"Na": 9.6, "Tc": 23.9, "N": 22.4}}, "ground_state": {"method": "r²SCAN", "program": "our DFT code", "energy_above_hull_meV_per_atom": 7, "magnetic_order": "none"}, "run_times": {"this_property": ["Our DFT code, r²SCAN single point with Bader charges (16 atoms, 189 k-points): 18 s on 16 vCPUs (Intel Xeon)."]}}